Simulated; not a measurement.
{"material": "P6₃/mmc MoSe₂(0001) on P6₃/mmc WSe₂(0001)", "family": "junctions of semiconductors and insulators", "design": {"substrate": "WSe2", "film": "MoSe2", "fit": 1}, "method": "One abrupt interface between two stoichiometric slabs in vacuum, at 0 K, with the film strained to the substrate. Indices are on the axes of each space group's standard setting. Each crystal was relaxed beforehand in r²SCAN+rVV10 in VASP. The learned potential PET-MAD ranked its faces and endings, and with D3 chose the arrangement, and but for magnetic metals and some other magnets set the film's thinning and inner displacements and each slab's far face, which DFT holds as they are. r²SCAN+rVV10 in our DFT code (PAW, 480 eV, dipole correction) relaxed up to 6 Å on each side of the interface, and the same atoms of each slab alone, for up to three pairs of endings. The values are those of the pair with the highest work of separation less the cost of its two cuts, which is the potential's less what the bare slabs gain in DFT. Band edges are those of the unstrained bulk crystals in HSE06, plus any spin–orbit shift from r²SCAN in VASP, lined up by the atoms' potentials in each slab's middle, and followed to the interface along any field there.", "check_against_measurements": {"summary": "The valence offsets were compared with published measurements on 103 pairs, whatever face was measured, and the conduction offsets on 40, many of them derived from measured gaps. They were 0.91 and 0.93 eV off (root mean square). Half of the valence offsets were within 0.38 eV, but 19 missed by over 1 eV, and the worst by 3.9 eV. Sorted afterwards, those with a face that is said to be made neutral by a partly filled plane, or with a warning of a field, did no better than predicting no change, and those with a gap of over 6 eV were about 1.2 eV off. The work and the dipole are unchecked. About a fifth of the library was added after this comparison: most of its magnets, ordered alloys and semimetals, every crystal of over 24 atoms, and those with Pr, Nd or a noble gas.", "properties": {"valence offset": {"bar": "missed, with a mean error in a change of 0.92 eV, against a bar of 0.35 and 1.76 for predicting no change", "least_change_taken_as_resolved": "0.95 eV"}, "conduction offset": {"bar": "missed, with a mean error in a change of 0.70 eV, against a bar of 0.35 and 1.42 for predicting no change", "least_change_taken_as_resolved": "0.95 eV"}}}, "warnings": ["Nothing tests how far the two crystals would react in time, or whether this interface could be grown. Other faces, endings or oxygen contents can give very different values."], "caution": "Some of these results are doubtful; see the notes after them.", "substrate": {"formula": "WSe2", "space_group": "P6_3/mmc", "lattice_lengths_A": [3.299, 3.299, 13.083], "face": "(0001)", "cells_in_the_ending": 1, "outer_planes_before_relaxing": "Se, W at 1.7 Å", "on_the_relaxed_bare_face": "each element's outermost atom lies at a depth of 0.0 Å for Se and 1.7 Å for W", "hse06_gap_eV": 1.42, "r2scan_rvv10_gap_without_spin_orbit_coupling_eV": 1.12, "spin_orbit_coupling_included": true, "bare_ionisation_energy_eV": 5.12, "bare_electron_affinity_eV": 3.7}, "film": {"formula": "MoSe2", "space_group": "P6_3/mmc", "lattice_lengths_A": [3.31, 3.31, 13.126], "face": "(0001)", "cells_in_the_ending": 1, "outer_planes_before_relaxing": "Se, Mo at 1.7 Å", "on_the_relaxed_bare_face": "each element's outermost atom lies at a depth of 0.0 Å for Se and 1.7 Å for Mo", "note": "The lattice lengths are the unstrained crystal's, and the bare levels the strained film's.", "hse06_gap_eV": 1.4, "r2scan_rvv10_gap_without_spin_orbit_coupling_eV": 1.0, "spin_orbit_coupling_included": true, "bare_ionisation_energy_eV": 5.38, "bare_electron_affinity_eV": 3.98}, "fit": "1 cell of MoSe₂(0001) on 1 of WSe₂(0001), with [2-1-10] along [11-20], in 9.4 Å² and 24 atoms; the film is strained by −0.3% and −0.3% in the plane and +0.5% along its normal", "values": {"valence_offset_eV": -0.17, "conduction_offset_eV": -0.18, "work_of_separation_J_per_m2": 0.38, "shortest_distance_across_A": 3.7, "interface_dipole_eV": 0.09, "alignment": "staggered (type II), with the lower conduction edge in MoSe₂ and the higher valence edge in WSe₂"}, "standard_errors": {}, "definitions": {"valence_offset_eV": "The film's valence edge less the substrate's.", "conduction_offset_eV": "The film's conduction edge less the substrate's.", "work_of_separation_J_per_m2": "The energy to part the interface into two relaxed slabs, with the film still strained.", "shortest_distance_across_A": "The shortest distance between an atom of the substrate and one of the film.", "interface_dipole_eV": "How far joining raises the film's levels against the substrate's, from where a common vacuum level puts them."}, "search": ["the learned potential PET-MAD, with D3's dispersion, relaxed 32 placings, and has a work of separation of 0.43 J/m² for this one", "WSe₂ ends, before relaxing and in one cell of its face, in Se, W at 1.7 Å", "MoSe₂ ends, before relaxing and in one cell of its face, in Se, Mo at 1.7 Å"], "other_endings": [], "bonding": "shortest distance across 3.70 Å (Se–Se, the film's atom first); contacts within 1.17 times their covalent radii and 0.7 Å of both atoms' shortest: none", "structure": {"cell_A": [[3.299, 0.0, 0.0], [-1.65, 2.857, 0.0], [0.0, 0.0, 64.0]], "symbols": "Se W Se Se W Se Se W Se Se W Se Se Mo Se Se Mo Se Se Mo Se Se Mo Se", "substrate_atoms": 12, "positions_from_the_learned_potential_A": [[1.66, 0.95, 7.33], [0.0, 1.9, 9.0], [1.65, 0.95, 10.66], [-0.0, 1.9, 13.97], [1.65, 0.95, 15.64], [-0.0, 1.9, 17.3], [1.65, 0.95, 20.51], [-0.0, 1.9, 22.18], [1.65, 0.95, 23.85], [-1.6, 2.84, 27.04], [0.05, 1.89, 28.7], [-1.6, 2.84, 30.36], [1.83, 0.89, 56.67], [0.18, 1.85, 55.01], [1.82, 0.89, 53.36], [0.17, 1.85, 50.08], [1.82, 0.89, 48.41], [0.17, 1.85, 46.75], [1.82, 0.89, 43.48], [0.17, 1.85, 41.82], [1.82, 0.89, 40.16], [0.13, 1.86, 36.9], [1.78, 0.9, 35.24], [0.12, 1.86, 33.59]], "relaxed_positions_A": [[1.66, 0.95, 7.33], [0.0, 1.9, 9.0], [1.65, 0.95, 10.66], [0.0, 1.9, 13.97], [1.65, 0.95, 15.64], [0.0, 1.9, 17.3], [1.65, 0.95, 20.51], [0.0, 1.9, 22.18], [1.65, 0.95, 23.85], [-1.6, 2.84, 27.08], [0.05, 1.89, 28.74], [-1.6, 2.84, 30.41], [1.81, 0.9, 56.66], [0.16, 1.85, 55.0], [1.8, 0.9, 53.35], [0.15, 1.85, 50.07], [1.8, 0.9, 48.41], [0.15, 1.85, 46.74], [1.8, 0.9, 43.47], [0.15, 1.85, 41.81], [1.8, 0.9, 40.15], [0.12, 1.86, 36.93], [1.77, 0.91, 35.27], [0.12, 1.86, 33.61]], "largest_force_eV_per_A": 0.017}, "notes_on_the_results": {"warnings": ["The joined cell has rearranged, moving an atom of Se in WSe₂ by 1.9 Å, and another search could end elsewhere.", "Alone, the slab of WSe₂ has rearranged, moving an atom of Se by 1.9 Å, much as in the joined cell. Its bare levels are that slab's, and the work is measured against it."]}, "run_times": ["structure search with the learned potential PET-MAD and D3 (24 atoms): 58 s on 16 vCPUs (AMD EPYC).", "r²SCAN+rVV10 potentials and edges of a bulk crystal in our DFT code, 2 runs (6 atoms): 5 to 6 s each on 16 vCPUs (AMD EPYC).", "HSE06 band edges of a bulk crystal in our DFT code, 2 runs (6 atoms): 9 to 15 s each on 16 vCPUs (AMD EPYC).", "r²SCAN+rVV10 relaxation of a slab in our DFT code, 3 runs (12 to 24 atoms): 20 to 65 s each on 16 vCPUs (AMD EPYC).", "r²SCAN+rVV10 single point of a slab in our DFT code, 3 runs (12 to 24 atoms): 9 to 26 s each on 16 vCPUs (AMD EPYC)."]}